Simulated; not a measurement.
{"reaction": "Sn(CH3O)Cl + CH3OH → Sn(CH3O)2 + HCl", "what": "Protolysis in the gas: the CH3O of CH3OH takes the place of Cl on Sn, and that leaves with its H.", "about": "One reaction of two uncharged molecules in the gas. The first is a precursor for atomic layer or chemical vapour deposition, a fragment of one or the product of its earlier exchanges, and the other a co-reactant, etchant, by-product or radical that it may meet. Such reactions run where doses overlap, and are only analogues of those on a surface. The reaction was listed by rule, so the same pair may react faster in another way, and its molecules may never have been made. Each is taken as a monomer, though some, such as BH3 and many of Al's, dimerise. Formulas show which atoms are joined, and no multiple bonds.", "method": {"program": "PySCF 2.15.1, in Gaussian basis sets with density fitting. Elements beyond Kr have scalar-relativistic core potentials, and lighter ones no relativity.", "search": "The learned potential OrbMol-v2 searched each molecule's shapes, conformers and spins. It sought the path from random guesses with the bonds half made, and by drawing the free molecules together, and followed each saddle down on both sides. Isomers of one complex are taken to interconvert freely.", "structures": "The lowest few forms of each molecule and the lowest path's saddles were relaxed in ωB97X-D3(BJ), in def2-TZVP with def2-SVP on C and H. So were that path's intermediates, and the reactants' complex and the deepest one where the potential binds them by over 34 kJ/mol, in one whole spin. That functional also gave the harmonic vibrations (by finite differences), the dipoles, the Mayer bond orders and the Hirshfeld charges, whose free atoms are spherical, spin-restricted Hartree–Fock ones.", "energies": "Single points on those structures in def2-TZVPD, with no counterpoise correction. ωB97M-V is the main method, and each molecule has the spin that is lowest in it. Open shells are unrestricted, and so is a singlet saddle, pair's complex or molecule with a partly filled d shell, where ωB97X-D3(BJ) finds that lower. Those states were tested for stability only in that functional, from which the others start. The d⁰ molecules of Cr, Ru and Os were tested too, unless a doubt says otherwise, but are taken as open shells only where all four functionals prefer that by 8 kJ/mol or more, since exact exchange favours it. Other singlet molecules are restricted and untested. r²SCAN has no exact exchange, and usually puts barriers too low. Spin–orbit coupling is left out, but for the levels of free O, OH and halogen atoms, which are from separate first-order PBE0 runs in our DFT code.", "CCSD(T)": "On restricted Hartree–Fock orbitals with a frozen core, in def2-TZVPP, plus MP2's change on going to def2-QZVPP. It isn't extrapolated to a complete basis. Transition metals' outer s and p shells, and the d shells of Ga to Br and In to I, are correlated in these valence bases with no counterpoise correction, which overbinds their saddles and complexes (by up to 26 kJ/mol, or 39%, in a few tests in MP2).", "thermal_terms": "Ideal gases at 1 bar, of rigid rotors with unscaled harmonic vibrations, each in one conformer. The entropy of modes under about 100 cm⁻¹ is damped by Grimme's formula. All the methods share these terms.", "rates": "Transition-state theory from the free reactants over each saddle, with Eckart's tunnelling. That is in series with their meeting, as hard spheres 5 Å across, and with the products' parting, by detailed balance with such a meeting (or for a single product, with its falling apart at kT/h). They're forward rates, in the limit of high pressure, with any complex in a steady state. An error of 10 kJ/mol changes one eightfold at 300 °C. The shared entropies' error can be tenfold too, and isn't in the spread."}, "known_errors": ["Against measurements on small molecules, ωB97M-V missed three of our five marks. Its reaction enthalpies are off by 7 kJ/mol on average (8%) in 27 cases with no transition metal, which passed, and by 20 (24%) in 14 with one, which missed. Its 16 rates of abstraction are off threefold on average, which passed. Its 12 other rates are off twentyfold, and their changes between like cases by 106%, which missed. The worst are its only two of transition metals: Ti(NMe2)4 with NH3 is ten million times too slow, for no known reason, and Fe(CO)4 with H2, which changes spin, 20,000 times too fast. Its 20 activation energies are off by 7 kJ/mol (42%), which missed. In that order CCSD(T), which lacks that Ti case, is off by 6%, 16%, elevenfold, eightfold and 21%. Four more cases have no calculated rate. Nearly all the rates are of silanes and germanes, and none is of Mo, W, Ru, Rh or Ir, nor of an exchange between centres, a silylation, an addition to an oxo or a transfer of O.", "In 47 random cases with a rate, most of them small, a separate search from other random starts gave one over ten times higher in 1 (2%), by 300,000 times, and over ten times lower in 2.", "DFT refines only the potential's lowest saddle for a stage, unless that fails. "], "molecules": {"Sn(CH3O)Cl": {"spin": "singlet", "reacting_bonds": ["Sn–Cl 2.37 Å, order 0.93"], "charges_e": ["Sn +0.51"], "dipole_D": 1.77, "symmetry_number": 1}, "CH3OH": {"spin": "singlet", "reacting_bonds": ["H–O 0.96 Å, order 0.98"], "dipole_D": 1.78, "symmetry_number": 1}, "Sn(CH3O)2": {"spin": "singlet", "reacting_bonds": ["Sn–O 1.98 Å, order 0.87"], "charges_e": ["Sn +0.51"], "dipole_D": 1.87, "symmetry_number": 1}, "HCl": {"spin": "singlet", "reacting_bonds": ["H–Cl 1.28 Å, order 0.99"], "dipole_D": 1.26, "symmetry_number": 1}}, "reaction_enthalpy_at_298_K_kJ_mol": {"ωB97M-V": 66.7, "PW6B95-D3(BJ)": 71.5, "PBE0-D3(BJ)": 72.3, "r²SCAN-D4": 65.4, "CCSD(T)": 61.6, "range": "10.7 kJ/mol, 16% of their mean size", "signs": "agree"}, "of_which_zero_point_kJ_mol": -11.3, "reaction_entropy_at_298_K_J_mol_K": -16.7, "ωB97M-V_reaction_free_energy_at_1_bar_kJ_mol": {"100 °C": 73.2, "200 °C": 75.3, "300 °C": 77.3, "400 °C": 79.3}, "paths": [{"whole_spin": "singlet", "tries": 72, "path": "The lowest found. A lower one may exist.", "stages": [{"no_barrier": "On the potential the free products can fall together into the reactants' complex with no barrier. ωB97X-D3(BJ) single points at 20 places on that approach, from +7 to -150 kJ/mol over those molecules in their lowest spins, show none over 4 kJ/mol, though one between two of them wouldn't show, and that functional and basis tend to bind more than ωB97M-V does."}], "lowest_complexes_found": [{"what": "the reactants' complex", "enthalpy_over_the_free_reactants_at_298_K_kJ_mol": {"ωB97M-V": -59.4, "PW6B95-D3(BJ)": -53.6, "PBE0-D3(BJ)": -56.5, "r²SCAN-D4": -59.9, "range": "6.3 kJ/mol, 11% of their mean size", "signs": "agree"}, "entropy_at_298_K_J_mol_K": -151.8, "parting": ["Sn–Cl 2.41 Å, order 0.87", "H–O 0.98 Å, order 0.89"], "forming": ["Sn–O 2.33 Å, order 0.33", "H–Cl 3.47 Å, order 0.00"], "charge_on_the_first_reactants_atoms_e": -0.15}]}], "rates": {"no_saddle": "The methods enter only by the reaction's free energy, so their agreement says nothing of the rate's error.", "°C": [100, 200, 300, 400], "log10_rate_constant_cm3_per_molecule_and_s": {"ωB97M-V": [-19.6, -17.7, -16.3, -15.4], "PW6B95-D3(BJ)": [-20.3, -18.2, -16.8, -15.8], "PBE0-D3(BJ)": [-20.4, -18.3, -16.9, -15.9], "r²SCAN-D4": [-19.5, -17.5, -16.2, -15.3], "CCSD(T)": [-18.9, -17.1, -15.9, -15.0], "range": [1.5, 1.2, 1.0, 0.9]}, "ωB97M-V_log10_chance_per_collision": [-10.3, -8.3, -7.1, -6.2], "ωB97M-V_limited_at_300_°C_by": "the products' parting, so this is only a ceiling, and the need to line up can make the real rate far lower"}, "run_times": ["search over shapes, conformers and spins, with the learned potential OrbMol-v2, 4 runs (2 to 11 atoms): 10 to 38 s each on 4 vCPUs (AMD EPYC).", "ωB97X-D3(BJ) relaxations and vibrations, and single points in four functionals, in PySCF, 3 runs (2 to 7 atoms): 8 to 177 s each on 4 vCPUs (AMD EPYC).", "ωB97X-D3(BJ) relaxations and vibrations, and single points in four functionals, in PySCF (11 atoms): 374 s on 8 vCPUs (Intel Xeon).", "search for a reaction's path, with the learned potential OrbMol-v2 (13 atoms): 501 s on 16 vCPUs (AMD EPYC).", "ωB97X-D3(BJ) single points along a path, in PySCF (13 atoms): 154 s on 8 vCPUs (AMD EPYC).", "ωB97X-D3(BJ) relaxation of a complex, its vibrations, and single points in four functionals, in PySCF (13 atoms): 594 s on 8 vCPUs (AMD EPYC).", "CCSD(T) in a triple-zeta basis, and MP2 in that and a quadruple-zeta one, in PySCF (7 atoms): 201 s on 8 vCPUs (AMD EPYC).", "CCSD(T) in a triple-zeta basis, and MP2 in that and a quadruple-zeta one, in PySCF, 2 runs (2 to 6 atoms): 4 to 21 s each on 4 vCPUs (AMD EPYC).", "CCSD(T) in a triple-zeta basis, and MP2 in that and a quadruple-zeta one, in PySCF (11 atoms): 354 s on 16 vCPUs (AMD EPYC)."]}